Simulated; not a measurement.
{"series": "Adsorption of the methylsilanes on 4H-SiC(0001), with one H on each top Si atom", "what_changes": "the number of methyl groups", "about": "These values are gathered from the members' own records, and the series may have further members that aren't given here. A pair of members is compared in the methods that have both. The methods disagree on it if two put it in opposite orders, each by more than any stated margin, and it's otherwise too close to tell if one is within that margin. Signs are counted likewise. A percentage is null where the mean size is within the margin. Agreement between methods doesn't show that they're right.", "quantities": [{"quantity": "adsorption energy, in eV", "methods_and_checks": ["Plane-wave PAW DFT, with one adsorbate in a periodic slab's cell. A learned potential proposed the poses, r²SCAN+rVV10 relaxed the best, and the other functionals took its lowest structure, which they relaxed again on metals and left as it was elsewhere, so another form may be lower in them. Each value is for the lowest structure found in which the adsorbate stays whole, counted from the clean slab and the free adsorbate, and is negative for binding. A member that reacted in every start, or in effect in its lowest structure, is missing. Reactions weren't searched for and no barrier was calculated, so a member with no remark on a lower product may be only metastable too. Members can also differ in their cell, as each one's coverage shows, and unlike surfaces in their slab's thickness and in how fully they're ended."], "members": [{"member": "SiH4", "note": "1.0 per nm²; no bond to the surface; its class is unchecked against measurements", "r²SCAN+rVV10": -0.13, "rev-vdW-DF2": -0.14, "RPBE-D3": -0.15, "HSE06-D3": -0.21, "ωB97M-V": -0.17}, {"member": "SiHMe3", "note": "1.0 per nm²; no bond to the surface; its class is unchecked against measurements", "r²SCAN+rVV10": -0.25, "rev-vdW-DF2": -0.26, "RPBE-D3": -0.3, "HSE06-D3": -0.37, "ωB97M-V": -0.32}, {"member": "SiMe4", "note": "1.0 per nm²; no bond to the surface; its class is unchecked against measurements", "r²SCAN+rVV10": -0.26, "rev-vdW-DF2": -0.27, "RPBE-D3": -0.31, "HSE06-D3": -0.39, "ωB97M-V": -0.34}], "agreement": {"margin": 0.05, "all methods": {"on_each_member's_sign": {"agree": 3, "disagree": 0}, "on_each_pair's_order": {"agree": 2, "disagree": 0, "too_close_to_tell": 1}}, "rev-vdW-DF2 against r²SCAN+rVV10": {"on_each_member's_sign": {"agree": 3, "disagree": 0}, "on_each_pair's_order": {"agree": 2, "disagree": 0, "too_close_to_tell": 1}, "mean_difference": -0.01, "mean_absolute_difference_as_percent_of_the_mean_size": 4.7, "mean_absolute_difference_in_changes_between_members_as_percent_of_their_mean_size": 0.0}, "RPBE-D3 against r²SCAN+rVV10": {"on_each_member's_sign": {"agree": 3, "disagree": 0}, "on_each_pair's_order": {"agree": 2, "disagree": 0, "too_close_to_tell": 1}, "mean_difference": -0.04, "mean_absolute_difference_as_percent_of_the_mean_size": 18.7, "mean_absolute_difference_in_changes_between_members_as_percent_of_their_mean_size": 23.1}, "HSE06-D3 against r²SCAN+rVV10": {"on_each_member's_sign": {"agree": 3, "disagree": 0}, "on_each_pair's_order": {"agree": 2, "disagree": 0, "too_close_to_tell": 1}, "mean_difference": -0.11, "mean_absolute_difference_as_percent_of_the_mean_size": 51.6, "mean_absolute_difference_in_changes_between_members_as_percent_of_their_mean_size": 38.5}, "ωB97M-V against r²SCAN+rVV10": {"on_each_member's_sign": {"agree": 3, "disagree": 0}, "on_each_pair's_order": {"agree": 2, "disagree": 0, "too_close_to_tell": 1}, "mean_difference": -0.0633, "mean_absolute_difference_as_percent_of_the_mean_size": 29.7, "mean_absolute_difference_in_changes_between_members_as_percent_of_their_mean_size": 30.8}}}]}